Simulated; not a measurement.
{"property": "how strain changes a point defect's energies", "host": "β-Si3N4", "formula": "Si3N4", "defect": "B on a site of Si paired with C on a site of N", "symbol": "B_Si–C_N", "method": "Plane-wave PAW DFT, in a supercell of 168 sites with one k-point away from Γ, Gaussian smearing of 0.01 eV and no symmetry, at 0 K and without vibrations, dispersion or spin–orbit coupling. Each charge starts from its own lowest site, structure and spin, which a search of many sites, rebonded shapes and random moves had found in r²SCAN and HSE06, without strain and with an older build. HSE06 relaxed the atoms to 0.005 eV/Å without strain, and to 0.01 at each strain of the series. DD-r²SCAN and r²SCAN each moved the atoms again, without strain. Each method has its own lattice and elastic constants, and its cutoff's middle is 510 eV in HSE06, 570 eV in DD-r²SCAN and 570 eV in r²SCAN. DD-r²SCAN is a dielectric-dependent global hybrid on r²SCAN, whose 24.8% of exact exchange is the inverse of r²SCAN's optical permittivity. Each relaxed cell was searched for lower electronic states, with an open shell's net spin held. A strained one starts from the unstrained structure and magnetic order, so another form may come lower under strain. Dipoles come from the stress less the perfect supercell's, averaged over the defect's own symmetry. Charged formation energies have Kumagai and Oba's correction, with r²SCAN's static permittivity and its slope in the strain. Their dipoles take the band edge's own slope, in place of the program's estimated offset.", "known_error": "Against measurements, and as a share of their mean size, HSE06 missed the volumes of 12 dopants in Si, Ge, GaAs and diamond by 20% on average, the pressure shifts of 16 levels in Si, Ge, GaAs and InP by 19%, and the traceless dipoles of 6 defects in Si and diamond by 26%, with every clear sign right. Most of those levels' shifts are largely the band's own. No other host was checked, and so no oxide or nitride.", "definitions": "Strain and stress are positive in tension. The conventional cell's a lies along x and its b in the plane of x and y, and tensors are listed as xx, yy, zz, yz, xz and xy. The elastic dipole is minus the formation energy's slope in the strain, with the atoms' chemical potentials fixed. The relaxation volume is that energy's slope in the pressure, where 1 Å³ is 6.24 meV/GPa. It's the crystal's change of volume at a fixed number of sites. An atom's listed neighbours are only its nearest, and may leave out bonds that are over about a tenth longer. A charged defect's values depend on where its electrons go, and have the Fermi level tied to the valence band's top unless they name the conduction band. Where a strain splits either edge, dipoles and slopes take its mean, while the series takes the highest valence state and the lowest conduction one. Under biaxial strain the crystal is a film on the named plane with a free face, and under uniaxial stress a bar along the named direction with free sides, both by linear elasticity. Slopes are for the printed orientation under each equivalent plane or direction. The series takes at each sign the one that lowers the energy most, as if the defect could turn. Each charge is oriented and turned by itself, so the difference of two charges' printed slopes needn't be a level's. The values hold only for the printed form and its copies under the host's symmetry. Any form on an unlike site or along an unlike bond wasn't strained, though it can lie close in energy and have slopes of the other sign.", "notes": ["By the search it can also take the charge -2 and +2, at which it wasn't strained.", "All the methods share a supercell and k-point that needn't have the host's symmetry. Where an unpaired electron has nearly equal orbitals to choose from, that can pick one or turn the dipole."], "host_crystal": {"space_group": "P6_3/m", "a_b_c_Å": {"HSE06": [7.598, 7.598, 2.903], "DD-r²SCAN": [7.566, 7.566, 2.892], "r²SCAN": [7.605, 7.605, 2.906]}, "volume_per_atom_Å3": {"HSE06": 10.36, "DD-r²SCAN": 10.24, "r²SCAN": 10.4}, "bulk_modulus_GPa": {"HSE06": 257, "DD-r²SCAN": 269, "r²SCAN": 254}, "elastic_constants_in_HSE06_GPa": {"C11": 439, "C12": 199, "C13": 116, "C33": 571, "C44": 109, "C66": 120}, "band_gap_eV": {"HSE06": 5.78, "DD-r²SCAN": 7.01, "r²SCAN": 4.99}, "gap_under_pressure_meV_per_GPa": {"HSE06": 13.8, "DD-r²SCAN": 14.1, "r²SCAN": 14.4}, "dipole_to_add_per_unit_charge_for_the_conduction_band_in_HSE06_eV": [-4.3, -4.3, 21.1, 0.0, 0.0, 0.0]}, "states": [{"charge": 1, "net_spin_μB": 1, "structure_in_HSE06": {"point_group_within_0.04_Å": "1", "in_words": "One B has 3 N at 1.47 to 1.50 Å, and lies 0.66 Å from a site of Si, which in the perfect crystal has 4 neighbours at a mean 1.73 Å. One C lies between the sites, with 1 N at 1.54 Å and 2 Si at 1.88 Å. A site of N, which in the perfect crystal has 3 neighbours at a mean 1.73 Å, is empty, with 2 Si at 1.83 to 1.85 Å and 1 B at 2.38 Å from its middle. The host's other largest moves are N by 0.59 Å. The largest moments, in μB, are 0.60 on C.", "nearest_atoms_Å": ["B 1.50 0.71 -0.28", "C -0.84 -0.40 0.53", "N 0.85 2.04 -0.27", "N 1.84 0.07 -1.57", "N 1.89 0.09 1.02", "N -0.69 -0.33 2.06", "Si -2.12 0.79 -0.17", "Si -0.85 -2.15 -0.17"]}, "Bader_charges_and_volumes_in_HSE06": "B +2.28 e and 2.0 Å³; C -1.14 e and 13.3 Å³; the perfect host's N -2.39 e and 15.7 Å³; the perfect host's Si +3.19 e and 3.2 Å³", "elastic_dipole_eV": {"HSE06": [6.9, 3.7, -24.3, -2.0, -3.7, 2.2], "DD-r²SCAN": [7.3, 4.0, -25.2, -2.1, -3.8, 2.2], "r²SCAN": [7.1, 4.0, -24.1, -2.0, -3.6, 2.1]}, "relaxation_volume_Å3": {"HSE06": -2.4, "DD-r²SCAN": -2.3, "r²SCAN": -2.3}, "relaxation_volume_with_the_Fermi_level_at_the_conduction_band_Å3": {"HSE06": -0.2, "DD-r²SCAN": 0.0, "r²SCAN": 0.0}, "slopes_of_the_formation_energy": {"meV_per_%_of_biaxial_strain": {"(0 0 1)": {"HSE06": -205, "DD-r²SCAN": -215, "r²SCAN": -207}}, "meV_per_%_of_strain_under_uniaxial_stress": {"[1 0 0]": {"HSE06": -82, "DD-r²SCAN": -85, "r²SCAN": -82}, "[1 1 0]": {"HSE06": -75, "DD-r²SCAN": -77, "r²SCAN": -74}, "[0 1 0]": {"HSE06": -21, "DD-r²SCAN": -23, "r²SCAN": -23}}}}, {"charge": 0, "net_spin_μB": 0, "structure_in_HSE06": {"point_group_within_0.1_Å": "1", "in_words": "One B has 3 N at 1.57 to 1.62 Å and 1 C at 1.76 Å, and lies 0.15 Å from a site of Si, which in the perfect crystal has 4 neighbours at a mean 1.73 Å. One C has 1 N at 1.75 Å, 1 B at 1.76 Å and 2 Si at 1.90 Å, and lies 0.57 Å from a site of N, which in the perfect crystal has 3 neighbours at a mean 1.73 Å. The host's other largest moves are N by 0.61 Å.", "nearest_atoms_Å": ["B 0.78 0.35 -0.22", "C -0.78 -0.35 0.22", "N 1.63 -0.04 1.03", "N 0.55 1.94 -0.32", "N 1.45 -0.14 -1.62", "N -0.87 -0.38 1.97", "Si -1.06 -2.15 -0.28", "Si -2.28 0.69 -0.28"]}, "Bader_charges_and_volumes_in_HSE06": "B +2.15 e and 2.1 Å³; C -1.69 e and 13.4 Å³", "elastic_dipole_eV": {"HSE06": [-2.9, -2.1, -24.7, 1.8, 1.8, 0.4], "DD-r²SCAN": [-2.4, -1.7, -25.1, 1.7, 1.7, 0.4], "r²SCAN": [-1.9, -1.1, -23.4, 1.6, 1.5, 0.4]}, "relaxation_volume_Å3": {"HSE06": -5.8, "DD-r²SCAN": -5.5, "r²SCAN": -5.2}, "slopes_of_the_formation_energy": {"meV_per_%_of_biaxial_strain": {"(0 0 1)": {"HSE06": -51, "DD-r²SCAN": -60, "r²SCAN": -63}}, "meV_per_%_of_strain_under_uniaxial_stress": {"[1 0 0]": {"HSE06": -9, "DD-r²SCAN": -12, "r²SCAN": -12}, "[1 1 0]": {"HSE06": -22, "DD-r²SCAN": -25, "r²SCAN": -26}, "[0 1 0]": {"HSE06": -13, "DD-r²SCAN": -15, "r²SCAN": -16}}}}, {"charge": -1, "net_spin_μB": 1, "structure_in_HSE06": {"point_group_within_0.04_Å": "m", "in_words": "One B has 3 N at 1.62 Å and 1 C at 1.64 Å, and lies on a site of Si, which in the perfect crystal has 4 neighbours at a mean 1.73 Å. One C has 1 B at 1.64 Å and 2 Si at 1.82 Å, and lies 0.16 Å from a site of N, which in the perfect crystal has 3 neighbours at a mean 1.73 Å. The largest moments, in μB, are 0.58 on C.", "nearest_atoms_Å": ["B 0.74 0.34 0.00", "C -0.75 -0.34 0.00", "N 0.57 1.95 0.00", "N 1.51 -0.11 -1.35", "N 1.51 -0.11 1.35", "Si -1.06 -2.12 0.00", "Si -2.25 0.67 0.00"]}, "Bader_charges_and_volumes_in_HSE06": "B +2.18 e and 1.9 Å³; C -2.17 e and 15.3 Å³", "elastic_dipole_eV": {"HSE06": [-3.3, -2.1, -9.7, 0.0, 0.0, 0.2], "DD-r²SCAN": [-3.0, -1.9, -9.5, 0.0, 0.0, 0.2], "r²SCAN": [-2.9, -1.8, -9.5, 0.0, 0.0, 0.1]}, "relaxation_volume_Å3": {"HSE06": -3.0, "DD-r²SCAN": -2.8, "r²SCAN": -2.9}, "relaxation_volume_with_the_Fermi_level_at_the_conduction_band_Å3": {"HSE06": -5.3, "DD-r²SCAN": -5.0, "r²SCAN": -5.2}, "slopes_of_the_formation_energy": {"meV_per_%_of_biaxial_strain": {"(0 0 1)": {"HSE06": 15, "DD-r²SCAN": 11, "r²SCAN": 9}}, "meV_per_%_of_strain_under_uniaxial_stress": {"[1 0 0]": {"HSE06": 12, "DD-r²SCAN": 11, "r²SCAN": 11}, "[1 1 0]": {"HSE06": -2, "DD-r²SCAN": -3, "r²SCAN": -3}, "[0 1 0]": {"HSE06": 2, "DD-r²SCAN": 1, "r²SCAN": 0}}}}], "levels": [{"transition": "(+1/0)", "above_the_valence_band_eV": {"HSE06": 1.14, "DD-r²SCAN": 1.78, "r²SCAN": 0.59}, "growth_of_its_distance_from_the_valence_band_meV_per_GPa": {"HSE06": -21, "DD-r²SCAN": -20, "r²SCAN": -18}, "growth_of_its_distance_from_the_conduction_band_meV_per_GPa": {"HSE06": 35, "DD-r²SCAN": 34, "r²SCAN": 33}}, {"transition": "(0/-1)", "above_the_valence_band_eV": {"HSE06": 1.7, "DD-r²SCAN": 2.02, "r²SCAN": 0.9}, "growth_of_its_distance_from_the_valence_band_meV_per_GPa": {"HSE06": 17, "DD-r²SCAN": 17, "r²SCAN": 15}, "growth_of_its_distance_from_the_conduction_band_meV_per_GPa": {"HSE06": -4, "DD-r²SCAN": -3, "r²SCAN": 0}}], "agreement_of_the_methods": "Each of the defect's volumes and slopes has 3 methods. Of the 17 that aren't close to zero, they agree on every sign, and their range is a median 11% of the largest size. They agree on the order of the charges' volumes.", "series_in_HSE06": {"hydrostatic_pressure": {"volume_change_%": [-1.5, 0.0, 1.5], "pressure_GPa": [3.96, 0.0, -3.74], "band_gap_eV": [5.837, 5.784, 5.731], "charge_+1": {"change_in_formation_energy_meV": [-64, 0, 50], "the_same_at_the_conduction_band_meV": [-11, 0, -3], "mean_distance_from_B_to_its_3_nearest_N_Å": [1.479, 1.485, 1.491], "mean_distance_from_C_to_its_1_nearest_N_Å": [1.532, 1.536, 1.539]}, "charge_0": {"change_in_formation_energy_meV": [-146, 0, 134], "mean_distance_from_B_to_its_3_nearest_N_Å": [1.591, 1.6, 1.609], "mean_distance_from_C_to_its_1_nearest_N_Å": [1.729, 1.747, 1.764]}, "charge_-1": {"change_in_formation_energy_meV": [-76, 0, 69], "mean_distance_from_B_to_its_3_nearest_N_Å": [1.607, 1.618, 1.628], "mean_distance_from_C_to_its_1_nearest_B_Å": [1.625, 1.635, 1.644]}, "(+1/0)_above_the_valence_band_eV": [1.059, 1.141, 1.225], "(0/-1)_above_the_valence_band_eV": [1.766, 1.697, 1.632]}, "biaxial_strain_on_(0 0 1)": {"strain_%": [-2.0, -1.0, 0.0, 1.0, 2.0], "stress_GPa": [-12.24, -6.02, 0.0, 5.8, 11.34], "volume_change_per_unit_strain": 1.59, "band_gap_eV": [5.433, 5.61, 5.784, 5.918, 5.763], "rise_of_the_valence_top_beyond_its_mean_slope_meV": [2, 1, 0, 1, 4], "charge_+1": {"change_in_formation_energy_meV": [327, 186, 0, -227, -492], "the_same_at_the_conduction_band_meV": [-24, 12, 0, -93, -513], "mean_distance_from_B_to_its_3_nearest_N_Å": [1.477, 1.481, 1.485, 1.489, 1.493], "mean_distance_from_C_to_its_1_nearest_N_Å": [1.531, 1.534, 1.536, 1.537, 1.537]}, "charge_0": {"change_in_formation_energy_meV": [40, 36, 0, -66, -162], "mean_distance_from_B_to_its_3_nearest_N_Å": [1.586, 1.593, 1.6, 1.607, 1.614], "mean_distance_from_C_to_its_1_nearest_N_Å": [1.721, 1.735, 1.747, 1.753, 1.756]}, "charge_-1": {"change_in_formation_energy_meV": [-61, -23, 0, 7, -5], "mean_distance_from_B_to_its_3_nearest_N_Å": [1.601, 1.609, 1.618, 1.626, 1.635], "mean_distance_from_C_to_its_1_nearest_B_Å": [1.601, 1.618, 1.635, 1.653, 1.67]}, "(+1/0)_above_the_valence_band_eV": [0.854, 0.991, 1.141, 1.302, 1.471], "(0/-1)_above_the_valence_band_eV": [1.596, 1.638, 1.697, 1.769, 1.853]}, "uniaxial_stress_along_[1 0 0]_unless_another_is_named": {"strain_%": [-1.0, 0.0, 1.0], "stress_GPa": [-3.38, 0.0, 3.43], "volume_change_per_unit_strain": 0.46, "band_gap_eV": [5.732, 5.784, 5.831], "charge_+1": {"direction": ["[0 1 0]", null, "[1 0 0]"], "change_in_formation_energy_meV": [22, 0, -88], "the_same_at_the_conduction_band_meV": [-30, 0, -40], "mean_distance_from_B_to_its_3_nearest_N_Å": [1.481, 1.485, 1.485], "mean_distance_from_C_to_its_1_nearest_N_Å": [1.534, 1.536, 1.537]}, "charge_0": {"direction": ["[1 0 0]", null, "[1 1 0]"], "change_in_formation_energy_meV": [6, 0, -25], "mean_distance_from_B_to_its_3_nearest_N_Å": [1.599, 1.6, 1.599], "mean_distance_from_C_to_its_1_nearest_N_Å": [1.744, 1.747, 1.749]}, "charge_-1": {"direction": ["[1 0 0]", null, "[1 1 0]"], "change_in_formation_energy_meV": [-16, 0, -5], "mean_distance_from_B_to_its_3_nearest_N_Å": [1.616, 1.618, 1.618], "mean_distance_from_C_to_its_1_nearest_B_Å": [1.626, 1.635, 1.642]}, "(+1/0)_above_the_valence_band_eV": [1.125, 1.141, 1.204], "(0/-1)_above_the_valence_band_eV": [1.675, 1.697, 1.717]}}, "run_times": ["HSE06 relaxation and search for lower states of the perfect supercell, in the DFT code (168 atoms): 25 s on one H200.", "HSE06 relaxation and search for lower states, in the DFT code, 3 runs (168 atoms): 23 to 26 s each on one H100.", "HSE06 relaxations and searches for lower states under strain of the perfect supercell, in the DFT code, 4 runs (168 atoms): 36 to 72 s each on one H200.", "HSE06 relaxations and searches for lower states under strain, in the DFT code, 3 runs (168 atoms): 126 to 171 s each on one H100.", "HSE06 relaxations and searches for lower states under strain of the perfect supercell, in the DFT code (168 atoms): 38 s on one H100.", "DD-r²SCAN relaxation and search for lower states of the perfect supercell, in the DFT code (168 atoms): 33 s on one H100.", "DD-r²SCAN relaxation and search for lower states, in the DFT code, 3 runs (168 atoms): 29 to 35 s each on one H100.", "r²SCAN relaxation and search for lower states of the perfect supercell, in the DFT code (168 atoms): 95 s on 8 vCPUs (AMD EPYC).", "r²SCAN relaxation and search for lower states, in the DFT code, 3 runs (168 atoms): 288 to 494 s each on 8 vCPUs (Intel Xeon)."]}